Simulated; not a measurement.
{"material": "Pm-3m SrZrO₃(100) on P2₁2₁2₁ As₂O₅(100)", "family": "junctions of semiconductors and insulators", "design": {"substrate": "As2O5", "film": "SrZrO3 Pm-3m", "fit": 1}, "method": "One abrupt interface between two stoichiometric slabs in vacuum, at 0 K, with the film strained to the substrate. Indices are on the axes of each space group's standard setting. Each crystal was relaxed beforehand in r²SCAN+rVV10 in VASP. The learned potential PET-MAD ranked its faces and endings, and with D3 chose the arrangement, and but for magnetic metals and some other magnets set the film's thinning and inner displacements and each slab's far face, which DFT holds as they are. r²SCAN+rVV10 in our DFT code (PAW, 480 eV, dipole correction) relaxed up to 6 Å on each side of the interface, and the same atoms of each slab alone, for up to three pairs of endings. The values are those of the pair whose joined cell has the lowest energy in that DFT, once their unlike far faces are allowed for. The joined cells have the same atoms, and what one far face costs more than another is taken from single points of the same method, on slabs as wide as one repeat of the ending, which have those far faces, as the potential relaxed them, under the same top. A pair whose interface has other shares of the elements can't be compared in that way. It is placed by its work of separation less the cost of its two cuts, which is the potential's with the bare slabs' gain in DFT taken off, against a pair that differs from it in nothing else, and where two do, against the one that puts it further forward. Band edges are those of the unstrained bulk crystals in HSE06, plus any spin–orbit shift, lined up by the atoms' potentials in each slab's middle, and followed to the interface along any field there. The spin–orbit shifts of As₂O₅ and SrZrO₃ are from r²SCAN in VASP.", "check_against_measurements": {"summary": "The valence offsets were compared with published measurements on 103 pairs, whatever face was measured, and the conduction offsets on 40, many of them derived from measured gaps. They were 0.91 and 0.93 eV off (root mean square). Half of the valence offsets were within 0.38 eV, but 19 missed by over 1 eV, and the worst by 3.9 eV. Sorted afterwards, those with a face that is said to be made neutral by a partly filled plane, or with a warning of a field, did no better than predicting no change, and those with a gap of over 6 eV were about 1.2 eV off. The work and the dipole are unchecked. About a fifth of the library was added after this comparison: most of its magnets, ordered alloys and semimetals, every crystal of over 24 atoms, and those with Pr, Nd or a noble gas.", "properties": {"valence offset": {"bar": "missed, with a mean error in a change of 0.92 eV, against a bar of 0.35 and 1.76 for predicting no change", "least_change_taken_as_resolved": "0.95 eV"}, "conduction offset": {"bar": "missed, with a mean error in a change of 0.70 eV, against a bar of 0.35 and 1.42 for predicting no change", "least_change_taken_as_resolved": "0.95 eV"}}}, "warnings": ["Only those faces of As₂O₅ that have small cells were tried, so it may have one of lower energy.", "Nothing tests how far the two crystals would react in time, or whether this interface could be grown. Other faces, endings or oxygen contents can give very different values."], "caution": "Some of these results are doubtful; see the notes after them.", "substrate": {"formula": "As2O5", "space_group": "P2_12_12_1", "lattice_lengths_A": [4.635, 8.477, 8.655], "face": "(100)", "cells_in_the_ending": 1, "outer_planes_before_relaxing": "O, O₂ at 0.8 Å, As₂O at 1.2 Å, O at 1.4 Å (the cut goes through a plane of As₂O₃, and leaves it partly filled, with As₂O₂)", "on_the_relaxed_bare_face": "each element's outermost atom lies at a depth of 0.0 Å for O and 1.2 Å for As", "hse06_gap_eV": 3.79, "r2scan_rvv10_gap_without_spin_orbit_coupling_eV": 2.52, "spin_orbit_coupling_included": true, "bare_ionisation_energy_eV": 9.81, "bare_electron_affinity_eV": 6.02}, "film": {"formula": "SrZrO3", "space_group": "Pm-3m", "lattice_lengths_A": [4.14, 4.14, 4.14], "face": "(100)", "cells_in_the_ending": 1, "outer_planes_before_relaxing": "SrO, ZrO₂ at 2.1 Å", "on_the_relaxed_bare_face": "each element's outermost atom lies at a depth of 0.0 Å for O, 0.2 Å for Sr and 1.9 Å for Zr", "note": "The lattice lengths are the unstrained crystal's, and the bare levels the strained film's.", "hse06_gap_eV": 4.85, "r2scan_rvv10_gap_without_spin_orbit_coupling_eV": 3.9, "spin_orbit_coupling_included": true, "bare_ionisation_energy_eV": null, "bare_electron_affinity_eV": null}, "fit": "4 cells of SrZrO₃(100) on 1 of As₂O₅(100), with [001] along [010], in 73.4 Å² and 212 atoms; the film is strained by +4.5% and +2.4% in the plane and −1.2% along its normal", "values": {"valence_offset_eV": 0.62, "conduction_offset_eV": 1.68, "work_of_separation_J_per_m2": null, "shortest_distance_across_A": 2.03, "interface_dipole_eV": null, "alignment": "staggered (type II), with the lower conduction edge in As₂O₅ and the higher valence edge in SrZrO₃"}, "standard_errors": {}, "definitions": {"valence_offset_eV": "The film's valence edge less the substrate's.", "conduction_offset_eV": "The film's conduction edge less the substrate's.", "work_of_separation_J_per_m2": "The energy to part the interface into two relaxed slabs, with the film still strained.", "shortest_distance_across_A": "The shortest distance between an atom of the substrate and one of the film.", "interface_dipole_eV": "How far joining raises the film's levels against the substrate's, from where a common vacuum level puts them."}, "search": ["As₂O₅ ends, before relaxing and in one cell of its face, in O, O₂ at 0.8 Å, As₂O at 1.2 Å, O at 1.4 Å (the cut goes through a plane of As₂O₃, and leaves it partly filled, with As₂O₂)", "SrZrO₃ ends, before relaxing and in one cell of its face, in SrO, ZrO₂ at 2.1 Å"], "other_endings": null, "bonding": "shortest distance across 2.03 Å (O–As, the film's atom first); contacts within 1.17 times their covalent radii and 0.7 Å of both atoms' shortest: O–As 1.4 per nm² at 2.03 Å, Sr–O 12.3 per nm² at 2.42–3.04 Å, Sr–As 1.4 per nm² at 2.98 Å", "structure": {"cell_A": [[8.477, 0.0, 0.0], [0.0, 8.655, 0.0], [0.0, 0.0, 51.84]], "symbols": "O O O As As O O O O As As O O O O O O As As O O O O As As O O O O O O As As O O O O As As O O O O O O As As O O O O As As O O O O O O As As O O O O As As O O O O O O As As O O O O As As O O O O O O As As O O O O As As O O O O O O As As O O O O As As O O O Zr O O Sr O Zr O O Sr O Zr O O Sr O Zr O O Sr O Zr O O Sr O Zr O O Sr O Zr O O Sr O Zr O O Sr O Zr O O Sr O Zr O O Sr O Zr O O Sr O Zr O O Sr O Zr O O Sr O Zr O O Sr O Zr O O Sr O Zr O O Sr O Zr O O Sr O Zr O O Sr O Zr O O Sr O Zr O O Sr O", "substrate_atoms": 112, "positions_from_the_learned_potential_A": [[7.46, 2.21, 6.52], [1.59, 1.24, 7.41], [4.35, 1.17, 7.46], [5.56, 5.02, 7.78], [8.32, 1.66, 7.75], [1.89, 8.5, 7.61], [8.01, 0.11, 8.48], [4.28, 3.91, 8.38], [6.88, 4.63, 8.86], [4.47, 2.19, 8.69], [1.03, 7.98, 9.11], [4.97, 6.49, 8.74], [0.09, 2.74, 9.08], [6.08, 2.09, 9.35], [2.28, 6.63, 9.36], [8.32, 6.82, 9.7], [3.3, 2.15, 9.97], [7.14, 3.34, 10.07], [3.88, 6.78, 9.99], [1.43, 0.4, 10.35], [4.11, 8.43, 10.33], [8.43, 4.38, 10.95], [5.78, 3.91, 11.12], [8.2, 6.02, 11.2], [2.97, 0.9, 11.22], [7.52, 2.02, 11.3], [4.02, 5.79, 11.34], [6.59, 6.43, 11.56], [1.92, 2.17, 12.03], [4.45, 1.44, 12.14], [0.96, 6.45, 12.25], [5.52, 5.15, 12.36], [0.28, 1.87, 12.42], [2.69, 8.3, 12.5], [0.04, 0.21, 12.7], [4.28, 4.12, 13.18], [6.92, 4.7, 13.39], [4.52, 2.46, 13.48], [1.29, 7.8, 13.51], [5.16, 6.54, 13.57], [0.18, 2.88, 13.75], [6.15, 2.18, 13.9], [2.33, 6.5, 14.3], [8.29, 7.21, 14.45], [3.31, 2.22, 14.63], [7.19, 3.48, 14.69], [3.96, 6.78, 14.72], [1.56, 0.37, 14.81], [4.2, 8.45, 15.02], [8.44, 4.53, 15.5], [5.79, 3.96, 15.71], [8.2, 6.2, 15.8], [2.95, 0.85, 15.83], [7.55, 2.11, 15.89], [4.06, 5.78, 16.07], [6.56, 6.48, 16.22], [1.91, 2.15, 16.62], [4.42, 1.45, 16.77], [0.92, 6.44, 16.95], [5.53, 5.18, 17.01], [0.28, 1.87, 17.04], [2.68, 8.29, 17.13], [0.04, 0.21, 17.34], [4.28, 4.12, 17.82], [6.92, 4.7, 18.03], [4.52, 2.46, 18.12], [1.29, 7.8, 18.15], [5.16, 6.54, 18.2], [0.18, 2.88, 18.39], [6.15, 2.18, 18.54], [2.33, 6.5, 18.93], [8.29, 7.21, 19.08], [3.31, 2.22, 19.27], [7.19, 3.48, 19.33], [3.96, 6.78, 19.35], [1.56, 0.37, 19.44], [4.2, 8.45, 19.65], [8.43, 4.55, 20.1], [5.81, 3.96, 20.36], [8.17, 6.19, 20.41], [2.93, 0.82, 20.48], [7.59, 2.17, 20.58], [4.06, 5.75, 20.69], [6.54, 6.48, 20.83], [1.9, 2.13, 21.28], [4.39, 1.38, 21.48], [0.87, 6.36, 21.57], [5.52, 5.19, 21.65], [0.28, 1.84, 21.74], [2.65, 8.15, 21.61], [0.02, 0.18, 21.9], [4.39, 4.04, 22.49], [7.03, 4.76, 22.62], [4.76, 2.39, 22.77], [1.29, 7.72, 22.74], [5.16, 6.47, 22.89], [0.32, 2.81, 23.19], [6.38, 2.17, 23.07], [2.4, 6.43, 23.42], [8.45, 7.27, 23.8], [3.79, 2.15, 24.16], [7.51, 3.79, 23.95], [3.95, 6.52, 24.09], [1.76, 0.52, 23.68], [4.25, 8.18, 24.5], [0.28, 4.85, 24.67], [6.62, 3.43, 25.29], [0.06, 6.53, 25.49], [2.95, 0.73, 24.9], [4.07, 5.34, 25.23], [6.96, 7.08, 25.77], [1.53, 7.26, 25.91], [0.01, 2.28, 45.31], [0.02, 4.44, 45.26], [6.38, 2.28, 45.32], [6.36, 4.44, 43.57], [0.03, 2.28, 43.4], [0.02, 2.28, 41.32], [0.03, 4.45, 41.31], [6.38, 2.28, 41.33], [6.38, 4.45, 39.31], [0.02, 2.28, 39.31], [0.02, 2.28, 37.27], [0.02, 4.45, 37.27], [6.38, 2.28, 37.27], [6.38, 4.45, 35.22], [0.02, 2.28, 35.22], [0.02, 2.28, 33.18], [0.02, 4.45, 33.18], [6.38, 2.28, 33.18], [6.28, 4.52, 31.12], [8.4, 1.91, 31.17], [0.02, 2.45, 29.1], [0.2, 4.43, 29.62], [6.38, 2.42, 29.02], [5.92, 5.1, 26.99], [0.66, 2.33, 27.25], [4.25, 2.28, 45.31], [4.26, 4.44, 45.26], [2.14, 2.28, 45.32], [2.12, 4.44, 43.57], [4.27, 2.28, 43.4], [4.26, 2.28, 41.32], [4.26, 4.45, 41.31], [2.14, 2.28, 41.33], [2.14, 4.45, 39.31], [4.26, 2.28, 39.31], [4.26, 2.28, 37.27], [4.26, 4.45, 37.27], [2.14, 2.28, 37.27], [2.14, 4.45, 35.22], [4.26, 2.28, 35.22], [4.26, 2.28, 33.18], [4.26, 4.45, 33.18], [2.14, 2.28, 33.18], [2.35, 4.46, 31.03], [4.41, 2.71, 31.2], [4.23, 2.38, 29.11], [3.95, 4.48, 28.78], [2.16, 2.09, 29.56], [2.13, 4.22, 26.77], [4.03, 1.86, 27.21], [0.01, 6.61, 45.31], [0.02, 0.12, 45.26], [6.38, 6.61, 45.32], [6.36, 0.11, 43.57], [0.03, 6.61, 43.4], [0.02, 6.61, 41.32], [0.03, 0.12, 41.31], [6.38, 6.61, 41.33], [6.38, 0.12, 39.31], [0.02, 6.61, 39.31], [0.02, 6.61, 37.27], [0.02, 0.12, 37.27], [6.38, 6.61, 37.27], [6.38, 0.12, 35.22], [0.02, 6.61, 35.22], [0.02, 6.61, 33.18], [0.02, 0.12, 33.18], [6.38, 6.61, 33.18], [6.56, 0.19, 31.03], [8.43, 6.86, 31.16], [8.43, 6.55, 29.11], [8.24, 8.61, 28.87], [6.36, 6.31, 29.24], [6.09, 0.44, 26.94], [0.04, 5.64, 27.13], [4.25, 6.61, 45.31], [4.26, 0.12, 45.26], [2.14, 6.61, 45.32], [2.12, 0.11, 43.57], [4.27, 6.61, 43.4], [4.26, 6.61, 41.32], [4.26, 0.12, 41.31], [2.14, 6.61, 41.33], [2.14, 0.12, 39.31], [4.26, 6.61, 39.31], [4.26, 6.61, 37.27], [4.26, 0.12, 37.27], [2.14, 6.61, 37.27], [2.14, 0.12, 35.22], [4.26, 6.61, 35.22], [4.26, 6.61, 33.18], [4.26, 0.12, 33.18], [2.14, 6.61, 33.18], [1.96, 0.16, 31.17], [4.28, 6.23, 31.2], [4.2, 6.81, 29.17], [4.36, 0.17, 29.69], [2.09, 6.88, 29.3], [2.09, 0.25, 27.67], [4.46, 7.3, 27.32]], "relaxed_positions_A": [[7.46, 2.21, 6.52], [1.59, 1.24, 7.41], [4.35, 1.17, 7.46], [5.56, 5.02, 7.78], [8.32, 1.66, 7.75], [1.89, 8.5, 7.61], [8.01, 0.11, 8.48], [4.28, 3.91, 8.38], [6.88, 4.63, 8.86], [4.47, 2.19, 8.69], [1.03, 7.98, 9.11], [4.97, 6.49, 8.74], [0.09, 2.74, 9.08], [6.08, 2.09, 9.35], [2.28, 6.63, 9.36], [8.32, 6.82, 9.7], [3.3, 2.15, 9.97], [7.14, 3.34, 10.07], [3.88, 6.78, 9.99], [1.43, 0.4, 10.35], [4.11, 8.43, 10.33], [8.43, 4.38, 10.95], [5.78, 3.91, 11.12], [8.2, 6.02, 11.2], [2.97, 0.9, 11.22], [7.52, 2.02, 11.3], [4.02, 5.79, 11.34], [6.59, 6.43, 11.56], [1.92, 2.17, 12.03], [4.45, 1.44, 12.14], [0.96, 6.45, 12.25], [5.52, 5.15, 12.36], [0.28, 1.87, 12.42], [2.69, 8.3, 12.5], [0.04, 0.21, 12.7], [4.28, 4.12, 13.18], [6.92, 4.7, 13.39], [4.52, 2.46, 13.48], [1.29, 7.8, 13.51], [5.16, 6.54, 13.57], [0.18, 2.88, 13.75], [6.15, 2.18, 13.9], [2.33, 6.5, 14.3], [8.29, 7.21, 14.45], [3.31, 2.22, 14.63], [7.19, 3.48, 14.69], [3.96, 6.78, 14.72], [1.56, 0.37, 14.81], [4.2, 8.45, 15.02], [8.44, 4.53, 15.5], [5.79, 3.96, 15.71], [8.2, 6.2, 15.8], [2.95, 0.85, 15.83], [7.55, 2.11, 15.89], [4.06, 5.78, 16.07], [6.56, 6.48, 16.22], [1.91, 2.15, 16.62], [4.42, 1.45, 16.77], [0.92, 6.44, 16.95], [5.53, 5.18, 17.01], [0.28, 1.87, 17.04], [2.68, 8.29, 17.13], [0.04, 0.21, 17.34], [4.28, 4.12, 17.82], [6.92, 4.7, 18.03], [4.52, 2.46, 18.12], [1.29, 7.8, 18.15], [5.16, 6.54, 18.2], [0.18, 2.88, 18.39], [6.15, 2.18, 18.54], [2.33, 6.5, 18.93], [8.29, 7.21, 19.08], [3.31, 2.22, 19.27], [7.19, 3.48, 19.33], [3.96, 6.78, 19.35], [1.56, 0.37, 19.44], [4.2, 8.45, 19.65], [8.43, 4.54, 20.12], [5.83, 3.95, 20.4], [8.18, 6.19, 20.41], [2.93, 0.82, 20.47], [7.6, 2.15, 20.56], [4.06, 5.74, 20.67], [6.56, 6.48, 20.84], [1.92, 2.13, 21.28], [4.4, 1.39, 21.47], [0.88, 6.36, 21.58], [5.52, 5.22, 21.65], [0.29, 1.83, 21.7], [2.66, 8.15, 21.62], [0.03, 0.17, 21.89], [4.34, 4.1, 22.47], [6.95, 4.82, 22.75], [4.72, 2.45, 22.73], [1.28, 7.72, 22.73], [5.13, 6.57, 22.81], [0.31, 2.8, 23.15], [6.34, 2.25, 23.07], [2.39, 6.48, 23.48], [8.42, 7.29, 23.79], [3.77, 2.2, 24.14], [7.46, 3.68, 23.94], [3.97, 6.57, 24.06], [1.73, 0.52, 23.69], [4.23, 8.23, 24.58], [0.23, 4.81, 24.68], [6.79, 3.22, 25.38], [-0.06, 6.44, 25.38], [2.91, 0.82, 24.9], [4.12, 5.35, 25.15], [6.8, 6.88, 25.63], [1.38, 7.14, 25.95], [-0.14, 2.22, 45.33], [-0.13, 4.38, 45.28], [6.23, 2.21, 45.34], [6.21, 4.38, 43.59], [-0.12, 2.22, 43.42], [-0.14, 2.21, 41.34], [-0.13, 4.38, 41.33], [6.23, 2.21, 41.35], [6.23, 4.38, 39.33], [-0.13, 2.22, 39.33], [-0.13, 2.22, 37.29], [-0.13, 4.38, 37.29], [6.23, 2.22, 37.29], [6.23, 4.38, 35.24], [-0.13, 2.22, 35.24], [-0.13, 2.22, 33.2], [-0.13, 4.38, 33.2], [6.23, 2.22, 33.2], [6.1, 4.55, 31.22], [8.41, 1.75, 31.14], [-0.2, 2.42, 29.28], [-0.12, 4.33, 29.79], [6.29, 2.3, 29.11], [5.89, 4.96, 26.93], [1.36, 2.54, 27.85], [4.1, 2.22, 45.33], [4.11, 4.38, 45.28], [1.99, 2.21, 45.34], [1.97, 4.38, 43.59], [4.12, 2.22, 43.42], [4.1, 2.21, 41.34], [4.11, 4.38, 41.33], [1.99, 2.21, 41.35], [1.99, 4.38, 39.33], [4.11, 2.22, 39.33], [4.11, 2.22, 37.29], [4.11, 4.38, 37.29], [1.99, 2.22, 37.29], [1.99, 4.38, 35.24], [4.11, 2.22, 35.24], [4.11, 2.22, 33.2], [4.11, 4.38, 33.2], [1.99, 2.22, 33.2], [2.17, 4.47, 31.18], [4.0, 2.55, 31.14], [4.24, 2.35, 29.06], [4.06, 4.4, 28.76], [1.98, 2.2, 29.17], [2.27, 4.94, 26.92], [4.12, 1.63, 27.26], [-0.14, 6.54, 45.33], [-0.13, 0.05, 45.28], [6.23, 6.54, 45.34], [6.21, 0.05, 43.59], [-0.12, 6.54, 43.42], [-0.14, 6.54, 41.34], [-0.13, 0.05, 41.33], [6.23, 6.54, 41.35], [6.23, 0.06, 39.33], [-0.13, 6.55, 39.33], [-0.13, 6.55, 37.29], [-0.13, 0.06, 37.29], [6.23, 6.55, 37.29], [6.23, 0.06, 35.24], [-0.13, 6.55, 35.24], [-0.13, 6.55, 33.2], [-0.13, 0.06, 33.2], [6.23, 6.55, 33.2], [6.41, 0.01, 31.16], [8.36, 6.87, 31.16], [8.33, 6.54, 29.09], [8.24, 8.6, 28.72], [6.23, 6.42, 29.32], [5.93, 0.14, 26.82], [-0.16, 5.6, 27.22], [4.1, 6.54, 45.33], [4.11, 0.05, 45.28], [1.99, 6.54, 45.34], [1.97, 0.05, 43.59], [4.12, 6.54, 43.42], [4.1, 6.54, 41.34], [4.11, 0.05, 41.33], [1.99, 6.54, 41.35], [1.99, 0.06, 39.33], [4.11, 6.55, 39.33], [4.11, 6.55, 37.29], [4.11, 0.06, 37.29], [1.99, 6.55, 37.29], [1.99, 0.06, 35.24], [4.11, 6.55, 35.24], [4.11, 6.55, 33.2], [4.11, 0.06, 33.2], [1.99, 6.55, 33.2], [1.92, 0.0, 31.33], [4.07, 6.15, 31.22], [4.15, 6.72, 29.22], [4.08, 0.07, 29.69], [1.98, 6.58, 29.18], [2.14, 0.05, 27.67], [4.18, 7.07, 27.3]], "largest_force_eV_per_A": 0.083}, "notes_on_the_results": {"warnings": ["As₂O₅'s bare levels, and so the dipole, are those of its partly filled plane, and may be far from a real surface's. So may the line-up, where the crystals hardly bond.", "In the slab of SrZrO₃, the elements' potentials have shifted from the bulk's by amounts that differ by 0.41 eV, and their mean places its edges.", "The joined cell has rearranged, moving an atom of O in As₂O₅ by 1.3 Å and an atom of O in SrZrO₃ by 1.7 Å, and another search could end elsewhere.", "The pairs of endings don't all have the same shares of the elements at their interfaces. Between those that differ, the true order depends on the elements' chemical potentials, which the ranking leaves out.", "The comparison with measurements ranked the pairs of endings by their works of separation less the learned potential's costs of cutting their faces, and wasn't repeated with this ranking."], "why_null": "Values of other_endings, bare_ionisation_energy_eV, bare_electron_affinity_eV, work_of_separation_J_per_m2 and interface_dipole_eV that aren't known to be sound are left out."}, "run_times": ["structure search with the learned potential PET-MAD and D3 (212 atoms): 1,728 s on 16 vCPUs (AMD EPYC).", "r²SCAN+rVV10 potentials and edges of a bulk crystal in our DFT code, 2 runs (5 to 28 atoms): 4 to 23 s each on 16 vCPUs (AMD EPYC, Intel Xeon).", "HSE06 band edges of a bulk crystal in our DFT code (28 atoms): 14 s on 60 vCPUs (AMD EPYC).", "HSE06 band edges of a bulk crystal in our DFT code (5 atoms): 7 s on 16 vCPUs (AMD EPYC).", "r²SCAN+rVV10 relaxation of a slab in our DFT code, 7 runs (100 to 212 atoms): 59 to 1,359 s each on 16 vCPUs (AMD EPYC, Intel Xeon).", "r²SCAN+rVV10 single point of a slab in our DFT code, 3 runs (212 atoms): 188 to 451 s each on 60 vCPUs (AMD EPYC, Intel Xeon).", "r²SCAN+rVV10 single point of a slab in our DFT code, 4 runs (100 to 112 atoms): 111 to 204 s each on 16 vCPUs (AMD EPYC, Intel Xeon).", "r²SCAN+rVV10 single points of two or three slabs that differ in their far faces, for the ranking, in our DFT code (112 to 140 atoms): 339 s on 16 vCPUs (Intel Xeon).", "HSE06 band edges of As₂O₅, at listed points and over the zone, in our DFT code (28 atoms): 21 s on 16 vCPUs (AMD EPYC).", "HSE06 band edges of SrZrO₃, at listed points and over the zone, in our DFT code (5 atoms): 11 s on 16 vCPUs (AMD EPYC)."]}